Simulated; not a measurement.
{"formula": "CuScTe2", "space_group": "R3m", "property": "Bader charges", "method": {"name": "r²SCAN+rVV10, with Bader's analysis of the density", "program": "our DFT code", "known_error": "In our tests on over 100 crystals, our DFT code's and VASP's mean charges of an element differed by 0.01 e in the median, and by about 0.3 e at most, in perchlorates, where our DFT code's match a calculation with all the electrons."}, "notes": ["Sites are numbered by element in the order of the structure's list, and are given only where an element's atoms differ by 0.05 e or more.", "A Bader charge is not an oxidation state: in a salt it's usually smaller, and in an alloy it also counts how the atoms share the space.", "Our own script averages the atoms' charges, and gives any maximum of the density on a bond between two like atoms of a non-metal or metalloid to those atoms.", "The values leave out spin–orbit coupling.", "The remaining notes are on the crystal's structure and ground state.", "r²SCAN+rVV10 puts Cu's and Ag's filled d levels too high, so such a compound's gap is typically 0.6 to 1.1 eV too narrow, and can close.", "With spin–orbit coupling a gap in r²SCAN+rVV10 is usually too narrow, so it needn't be nearer the real one than the gap without."], "structure": {"cell": {"a": 4.172, "c": 20.705}, "sites": [["Cu", "3a", 0, 0, 0], ["Sc", "3a", 0, 0, 0.135], ["Te", "3a", 0, 0, 0.3793], ["Te", "3a", 0, 0, 0.8772]], "relaxed_in": "r²SCAN+rVV10", "starting_structure": "a guess, made by putting other elements into another crystal's structure, and relaxing or resizing it with learned potentials"}, "values": {"mean_charges_e": {"Cu": 0.16, "Sc": 1.67, "Te": -0.92}, "charges_of_unlike_sites_e": {"Te1": -0.82, "Te2": -1.01}, "mean_basin_volumes_Å3": {"Cu": 16.3, "Sc": 11.8, "Te": 38.0}}, "ground_state": {"method": "r²SCAN+rVV10", "program": "our DFT code", "energy_above_hull_meV_per_atom": 8, "magnetic_order": "none"}, "run_times": {"this_property": ["Our DFT code, r²SCAN+rVV10 single point with Bader charges (4 atoms, 392 k-points): 16 s on 4 vCPUs (AMD EPYC)."]}}